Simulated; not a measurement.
{"series": "Guests between the atoms in Ga7AlAs8 (F-43m)", "what_changes": "the guest", "about": "These values are gathered from the members' own records, and the series may have further members that aren't given here. A pair of members is compared in the methods that have both. The methods disagree on it if two put it in opposite orders, each by more than any stated margin, and it's otherwise too close to tell if one is within that margin. Signs are counted likewise. A percentage is null where the mean size is within the margin. Agreement between methods doesn't show that they're right.", "quantities": [{"quantity": "the donor level, at which it stops being positive, in eV below the conduction-band bottom", "methods_and_checks": ["Each member is one guest atom in a supercell at one k-point, corrected for the cell's size, and usually by a larger cell in r²SCAN, which in narrow gaps has four. With VASP its structures were searched for in PBEsol and relaxed in r²SCAN, with rVV10 where that is named. The hybrids HSE06 and DD-RSH-CAM, in our DFT code, start mainly from those and from each other's, and r²SCAN's levels are set against HSE06's band edges, so the three aren't independent. Spin–orbit coupling is left out. Where an element has several sites, members may be on different ones. A value that isn't settled is left out, and the members' own records have further doubts. On 104 measured levels r²SCAN was 14% of the gap off on average, which passed our mark. It missed on 3d metals on a site and in Ge. On 105 measured levels HSE06 was 13% of the gap off on average, which passed our mark. It missed on 3d metals on a site, on interstitials and in Ge. On 98 measured levels DD-RSH-CAM was 16% of the gap off on average, which passed our mark. It missed on 3d metals on a site, on interstitials, in Ge, on single acceptors, on interstitial hydrogen and on 3d metals. The tests of the method as it's run here weren't blind: the calculation, and our rules for which values count, were refined after results on those cases had been seen, though nothing was fitted to them. In earlier blind tests against measurement, all three passed our mark on hydrogen and missed it on single donors, and r²SCAN passed it on 3d metals and missed it on single acceptors. A level in the gap is never negative, so the tally of signs says nothing here."], "members": [{"member": "H", "note": "It is (+1/−1) in each method.", "r²SCAN": 0.68, "HSE06": 0.64, "DD-RSH-CAM": 0.87}, {"member": "Li", "note": "A hydrogen-like model gives it in each method.", "r²SCAN": 0.01, "HSE06": 0.0, "DD-RSH-CAM": 0.0}, {"member": "B", "note": "It is (+1/−1) in r²SCAN and HSE06. It was also given starting structures that our other runs suggested, which other members may have lacked.", "r²SCAN": 0.4, "HSE06": 0.34, "DD-RSH-CAM": 0.53}, {"member": "C", "r²SCAN": 1.21, "HSE06": 1.2, "DD-RSH-CAM": 1.37}, {"member": "N", "note": "None was found in HSE06 and DD-RSH-CAM. It isn't settled in r²SCAN."}, {"member": "O", "note": "None is counted, though there may be one, in each method."}, {"member": "F", "note": "It is (+1/−1) in each method.", "r²SCAN": 1.4, "HSE06": 1.32, "DD-RSH-CAM": 1.52}, {"member": "Na", "note": "A hydrogen-like model gives it in each method.", "r²SCAN": 0.01, "HSE06": 0.0, "DD-RSH-CAM": 0.0}, {"member": "Mg", "note": "It is (+2/0) in each method. It was also given starting structures that our other runs suggested, which other members may have lacked. At a charge of 0 it has taken one Ga's site in r²SCAN, so the atom without a site is the host's.", "r²SCAN": 0.39, "HSE06": 0.34, "DD-RSH-CAM": 0.51}, {"member": "Si", "note": "It is (+2/0) in each method. It was also given starting structures that our other runs suggested, which other members may have lacked. At a charge of +2 it has taken one Ga's site in r²SCAN, so the atom without a site is the host's. At a charge of −2 it has taken one As's site in r²SCAN, so the atom without a site is the host's.", "r²SCAN": 0.57, "HSE06": 0.51, "DD-RSH-CAM": 0.66}, {"member": "P", "r²SCAN": 0.77, "HSE06": 0.68, "DD-RSH-CAM": 0.88}, {"member": "Cl", "note": "It is (+1/−1) in each method.", "r²SCAN": 0.58, "HSE06": 0.54, "DD-RSH-CAM": 0.75}, {"member": "Ar", "note": "None was found in each method."}, {"member": "K", "note": "A hydrogen-like model gives it in each method.", "r²SCAN": 0.01, "HSE06": 0.0, "DD-RSH-CAM": 0.0}, {"member": "Fe", "note": "It isn't settled in HSE06 and DD-RSH-CAM.", "r²SCAN": 0.45}, {"member": "Co", "note": "It isn't settled in HSE06 and DD-RSH-CAM. HSE06 isn't given the part of the larger supercell's change that it has already gained.", "r²SCAN": 0.17}, {"member": "Ni", "note": "It isn't settled in DD-RSH-CAM.", "r²SCAN": 1.15, "HSE06": 0.87}, {"member": "Cu", "note": "It is (+1/−1) in r²SCAN. A hydrogen-like model gives it in HSE06 and DD-RSH-CAM. At a charge of −1 it has taken one Ga's site in r²SCAN, so the atom without a site is the host's.", "r²SCAN": 0.04, "HSE06": 0.0, "DD-RSH-CAM": 0.0}, {"member": "Zn", "note": "It is (+2/0) in each method. It was also given starting structures that our other runs suggested, which other members may have lacked. At a charge of 0 it has taken one Ga's site in r²SCAN, so the atom without a site is the host's.", "r²SCAN": 0.77, "HSE06": 0.69, "DD-RSH-CAM": 0.82}, {"member": "Mo", "r²SCAN": 0.71, "HSE06": 0.63, "DD-RSH-CAM": 0.8}, {"member": "Ru", "r²SCAN": 0.87, "HSE06": 0.83, "DD-RSH-CAM": 1.13}, {"member": "Pd", "note": "None is counted, though there may be one, in r²SCAN. It isn't settled in HSE06 and DD-RSH-CAM."}, {"member": "Ag", "note": "A hydrogen-like model gives it in each method.", "r²SCAN": 0.01, "HSE06": 0.0, "DD-RSH-CAM": 0.0}, {"member": "Ta", "r²SCAN": 0.28, "HSE06": 0.19, "DD-RSH-CAM": 0.38}, {"member": "W", "r²SCAN": 0.65, "HSE06": 0.57, "DD-RSH-CAM": 0.77}, {"member": "Pt", "note": "It isn't settled in HSE06 and DD-RSH-CAM.", "r²SCAN": 1.33}, {"member": "Au", "note": "It is (+1/−1) in each method.", "r²SCAN": 0.28, "HSE06": 0.24, "DD-RSH-CAM": 0.42}], "agreement": {"margin": 0.05, "all methods": {"on_each_member's_sign": {"agree": 15, "disagree": 0, "too_close_to_tell": 5}, "on_each_pair's_order": {"agree": 165, "disagree": 0, "too_close_to_tell": 25}}, "HSE06 against r²SCAN": {"on_each_member's_sign": {"agree": 15, "disagree": 0, "too_close_to_tell": 5}, "on_each_pair's_order": {"agree": 169, "disagree": 0, "too_close_to_tell": 21}, "mean_difference": -0.06, "mean_absolute_difference_as_percent_of_the_mean_size": 11.1, "mean_absolute_difference_in_changes_between_members_as_percent_of_their_mean_size": 11.0}, "DD-RSH-CAM against r²SCAN": {"on_each_member's_sign": {"agree": 14, "disagree": 0, "too_close_to_tell": 5}, "on_each_pair's_order": {"agree": 148, "disagree": 0, "too_close_to_tell": 23}, "mean_difference": 0.0932, "mean_absolute_difference_as_percent_of_the_mean_size": 20.0, "mean_absolute_difference_in_changes_between_members_as_percent_of_their_mean_size": 19.6}}}, {"quantity": "the acceptor level, at which it turns negative, in eV above the valence-band top", "methods_and_checks": ["Each member is one guest atom in a supercell at one k-point, corrected for the cell's size, and usually by a larger cell in r²SCAN, which in narrow gaps has four. With VASP its structures were searched for in PBEsol and relaxed in r²SCAN, with rVV10 where that is named. The hybrids HSE06 and DD-RSH-CAM, in our DFT code, start mainly from those and from each other's, and r²SCAN's levels are set against HSE06's band edges, so the three aren't independent. Spin–orbit coupling is left out. Where an element has several sites, members may be on different ones. A value that isn't settled is left out, and the members' own records have further doubts. On 104 measured levels r²SCAN was 14% of the gap off on average, which passed our mark. It missed on 3d metals on a site and in Ge. On 105 measured levels HSE06 was 13% of the gap off on average, which passed our mark. It missed on 3d metals on a site, on interstitials and in Ge. On 98 measured levels DD-RSH-CAM was 16% of the gap off on average, which passed our mark. It missed on 3d metals on a site, on interstitials, in Ge, on single acceptors, on interstitial hydrogen and on 3d metals. The tests of the method as it's run here weren't blind: the calculation, and our rules for which values count, were refined after results on those cases had been seen, though nothing was fitted to them. In earlier blind tests against measurement, all three passed our mark on hydrogen and missed it on single donors, and r²SCAN passed it on 3d metals and missed it on single acceptors. A level in the gap is never negative, so the tally of signs says nothing here."], "members": [{"member": "H", "note": "It is (+1/−1) in each method.", "r²SCAN": 0.8, "HSE06": 0.84, "DD-RSH-CAM": 0.84}, {"member": "Li", "note": "None was found in each method."}, {"member": "B", "note": "It is (+1/−1) in r²SCAN and HSE06. It was also given starting structures that our other runs suggested, which other members may have lacked.", "r²SCAN": 1.09, "HSE06": 1.14, "DD-RSH-CAM": 1.19}, {"member": "C", "r²SCAN": 0.98, "HSE06": 1.01, "DD-RSH-CAM": 1.05}, {"member": "N", "note": "It rests on a trapped carrier's orbital in r²SCAN.", "r²SCAN": 0.77, "HSE06": 1.07, "DD-RSH-CAM": 1.13}, {"member": "O", "note": "It is (0/−2) in each method.", "r²SCAN": 1.27, "HSE06": 1.37, "DD-RSH-CAM": 1.38}, {"member": "F", "note": "It is (+1/−1) in each method.", "r²SCAN": 0.09, "HSE06": 0.17, "DD-RSH-CAM": 0.19}, {"member": "Na", "note": "None was found in each method."}, {"member": "Mg", "note": "None is counted, though there may be one, in each method. It was also given starting structures that our other runs suggested, which other members may have lacked. At a charge of 0 it has taken one Ga's site in r²SCAN, so the atom without a site is the host's."}, {"member": "Si", "note": "It is (0/−2) in each method. It was also given starting structures that our other runs suggested, which other members may have lacked. At a charge of +2 it has taken one Ga's site in r²SCAN, so the atom without a site is the host's. At a charge of −2 it has taken one As's site in r²SCAN, so the atom without a site is the host's.", "r²SCAN": 1.2, "HSE06": 1.29, "DD-RSH-CAM": 1.35}, {"member": "P", "r²SCAN": 0.85, "HSE06": 0.87, "DD-RSH-CAM": 0.88}, {"member": "Cl", "note": "It is (+1/−1) in each method.", "r²SCAN": 0.91, "HSE06": 0.94, "DD-RSH-CAM": 0.96}, {"member": "Ar", "note": "None was found in each method."}, {"member": "K", "note": "None was found in each method."}, {"member": "Ti", "note": "None is counted, though there may be one, in each method."}, {"member": "Cr", "note": "None is counted, though there may be one, in each method."}, {"member": "Mn", "note": "None is counted, though there may be one, in each method."}, {"member": "Fe", "note": "None was found in r²SCAN. None is counted, though there may be one, in HSE06 and DD-RSH-CAM."}, {"member": "Co", "note": "None was found in r²SCAN. None is counted, though there may be one, in HSE06 and DD-RSH-CAM. HSE06 isn't given the part of the larger supercell's change that it has already gained."}, {"member": "Ni", "note": "None is counted, though there may be one, in r²SCAN and HSE06. It isn't settled in DD-RSH-CAM."}, {"member": "Cu", "note": "It is (+1/−1) in r²SCAN. None was found in HSE06 and DD-RSH-CAM. At a charge of −1 it has taken one Ga's site in r²SCAN, so the atom without a site is the host's.", "r²SCAN": 1.45}, {"member": "Zn", "note": "None is counted, though there may be one, in each method. It was also given starting structures that our other runs suggested, which other members may have lacked. At a charge of 0 it has taken one Ga's site in r²SCAN, so the atom without a site is the host's."}, {"member": "Mo", "note": "None is counted, though there may be one, in each method."}, {"member": "Ru", "note": "None was found in each method."}, {"member": "Pd", "note": "None is counted, though there may be one, in r²SCAN. It isn't settled in HSE06 and DD-RSH-CAM."}, {"member": "Ag", "note": "None was found in each method."}, {"member": "Ta", "note": "None was found in each method."}, {"member": "W", "note": "None is counted, though there may be one, in each method."}, {"member": "Pt", "note": "None is counted, though there may be one, in each method."}, {"member": "Au", "note": "It is (+1/−1) in each method.", "r²SCAN": 1.2, "HSE06": 1.24, "DD-RSH-CAM": 1.28}], "agreement": {"margin": 0.05, "all methods": {"on_each_member's_sign": {"agree": 10, "disagree": 0}, "on_each_pair's_order": {"agree": 38, "disagree": 3, "too_close_to_tell": 4}}, "HSE06 against r²SCAN": {"on_each_member's_sign": {"agree": 10, "disagree": 0}, "on_each_pair's_order": {"agree": 39, "disagree": 3, "too_close_to_tell": 3}, "mean_difference": 0.078, "mean_absolute_difference_as_percent_of_the_mean_size": 8.5, "mean_absolute_difference_in_changes_between_members_as_percent_of_their_mean_size": 21.0}, "DD-RSH-CAM against r²SCAN": {"on_each_member's_sign": {"agree": 10, "disagree": 0}, "on_each_pair's_order": {"agree": 38, "disagree": 3, "too_close_to_tell": 4}, "mean_difference": 0.109, "mean_absolute_difference_as_percent_of_the_mean_size": 11.9, "mean_absolute_difference_in_changes_between_members_as_percent_of_their_mean_size": 25.3}}}, {"quantity": "formation energy from the elements at 0 K, with the Fermi level in mid-gap, in eV", "methods_and_checks": ["The guest comes from its element at 0 K, and any atom that it replaces returns to its own, so no compound limits their chemical potentials. The Fermi level is in the middle of HSE06's gap, and each method has its own lowest charge there. The elements have r²SCAN's structures and magnetic orders in each method, but for weak moments and moves worth under 0.05 eV, and any change that r²SCAN found in a larger supercell is added in each. Unless it's noted otherwise, the r²SCAN and rev-vdW-DF2 values are VASP's, shifted by our DFT code's difference from it on single points in r²SCAN. The HSE06 value comes from the same code and supercells as its levels, with no dispersion forces. The rev-vdW-DF2 value comes from single points in VASP on r²SCAN's structures and spins, at each charge within 0.5 eV of the lowest in r²SCAN. HSE06's and rev-vdW-DF2's formation energies haven't been checked against measurements."], "members": [{"member": "H", "note": "The charge in mid-gap is +1 in r²SCAN, +1 in HSE06, −1 in rev-vdW-DF2.", "r²SCAN": 1.41, "HSE06": 1.4, "rev-vdW-DF2": 1.35}, {"member": "Li", "r²SCAN": -0.42, "HSE06": -0.42, "rev-vdW-DF2": -0.36}, {"member": "B", "note": "It was also given starting structures that our other runs suggested, which other members may have lacked.", "r²SCAN": 3.96, "HSE06": 4.05, "rev-vdW-DF2": 3.86}, {"member": "C", "r²SCAN": 4.62, "HSE06": 4.87, "rev-vdW-DF2": 4.63}, {"member": "N", "r²SCAN": 2.29, "HSE06": 2.27}, {"member": "O", "r²SCAN": -1.57, "HSE06": -1.38, "rev-vdW-DF2": -1.57}, {"member": "F", "r²SCAN": -2.79, "HSE06": -2.5, "rev-vdW-DF2": -2.77}, {"member": "Na", "r²SCAN": 0.6, "HSE06": 0.75, "rev-vdW-DF2": 0.74}, {"member": "Mg", "note": "It was also given starting structures that our other runs suggested, which other members may have lacked. At a charge of 0 it has taken one Ga's site in r²SCAN, so the atom without a site is the host's.", "r²SCAN": 1.25, "HSE06": 1.25, "rev-vdW-DF2": 1.29}, {"member": "Si", "note": "It was also given starting structures that our other runs suggested, which other members may have lacked. At a charge of +2 it has taken one Ga's site in r²SCAN, so the atom without a site is the host's. At a charge of −2 it has taken one As's site in r²SCAN, so the atom without a site is the host's.", "r²SCAN": 3.92, "HSE06": 3.81, "rev-vdW-DF2": 3.4}, {"member": "P", "note": "The charge in mid-gap is 0 in r²SCAN, +1 in HSE06, 0 in rev-vdW-DF2.", "r²SCAN": 3.4, "HSE06": 3.38, "rev-vdW-DF2": 3.14}, {"member": "Cl", "r²SCAN": 1.73, "HSE06": 1.85, "rev-vdW-DF2": 1.41}, {"member": "Ar", "r²SCAN": 4.74, "HSE06": 4.83, "rev-vdW-DF2": 4.35}, {"member": "K", "r²SCAN": 2.42, "HSE06": 2.63, "rev-vdW-DF2": 2.26}, {"member": "Ti", "r²SCAN": 1.42, "rev-vdW-DF2": 1.68}, {"member": "Cr", "r²SCAN": 1.88, "rev-vdW-DF2": 2.36}, {"member": "Mn", "note": "HSE06's value rests on elemental Mn, and a hybrid is poorly suited to a magnetic metal.", "r²SCAN": 1.63, "HSE06": 1.07, "rev-vdW-DF2": 2.14}, {"member": "Fe", "r²SCAN": 2.33, "rev-vdW-DF2": 2.47}, {"member": "Co", "note": "HSE06 isn't given the part of the larger supercell's change that it has already gained.", "r²SCAN": 1.82, "rev-vdW-DF2": 2.18}, {"member": "Ni", "note": "HSE06's value rests on elemental Ni, and a hybrid is poorly suited to a magnetic metal.", "r²SCAN": 1.55, "HSE06": 1.29, "rev-vdW-DF2": 1.44}, {"member": "Cu", "note": "At a charge of −1 it has taken one Ga's site in r²SCAN, so the atom without a site is the host's.", "r²SCAN": 1.63, "HSE06": 1.33, "rev-vdW-DF2": 1.59}, {"member": "Zn", "note": "The charge in mid-gap is 0 in r²SCAN, +2 in HSE06, 0 in rev-vdW-DF2. It was also given starting structures that our other runs suggested, which other members may have lacked. At a charge of 0 it has taken one Ga's site in r²SCAN, so the atom without a site is the host's.", "r²SCAN": 2.33, "HSE06": 2.23, "rev-vdW-DF2": 2.05}, {"member": "Mo", "note": "The charge in mid-gap is +1 in r²SCAN, +1 in HSE06, 0 in rev-vdW-DF2. HSE06's value rests on elemental Mo, and a hybrid is poorly suited to a metal with partly filled d bands.", "r²SCAN": 3.5, "HSE06": 3.31, "rev-vdW-DF2": 3.51}, {"member": "Ru", "note": "The charge in mid-gap is 0 in r²SCAN, 0 in HSE06, +1 in rev-vdW-DF2. HSE06's value rests on elemental Ru, and a hybrid is poorly suited to a metal with partly filled d bands.", "r²SCAN": 2.72, "HSE06": 2.29, "rev-vdW-DF2": 2.94}, {"member": "Pd", "note": "HSE06's value rests on elemental Pd, and a hybrid is poorly suited to a metal with partly filled d bands.", "r²SCAN": 1.2, "HSE06": 0.82, "rev-vdW-DF2": 1.23}, {"member": "Ag", "r²SCAN": 2.11, "HSE06": 2.0, "rev-vdW-DF2": 2.04}, {"member": "Ta", "note": "The charge in mid-gap is +2 in r²SCAN, +2 in HSE06, +1 in rev-vdW-DF2. HSE06's value rests on elemental Ta, and a hybrid is poorly suited to a metal with partly filled d bands.", "r²SCAN": 3.87, "HSE06": 3.71, "rev-vdW-DF2": 3.91}, {"member": "W", "note": "HSE06's value rests on elemental W, and a hybrid is poorly suited to a metal with partly filled d bands.", "r²SCAN": 4.81, "HSE06": 4.75, "rev-vdW-DF2": 4.74}, {"member": "Pt", "note": "HSE06's value rests on elemental Pt, and a hybrid is poorly suited to a metal with partly filled d bands.", "r²SCAN": 1.7, "HSE06": 1.44, "rev-vdW-DF2": 1.78}, {"member": "Au", "r²SCAN": 2.48, "HSE06": 2.45, "rev-vdW-DF2": 2.45}], "agreement": {"margin": 0.1, "all methods": {"on_each_member's_sign": {"agree": 30, "disagree": 0}, "on_each_pair's_order": {"agree": 375, "disagree": 21, "too_close_to_tell": 35}}, "rev-vdW-DF2 against r²SCAN": {"on_each_member's_sign": {"agree": 29, "disagree": 0}, "on_each_pair's_order": {"agree": 363, "disagree": 8, "too_close_to_tell": 35}, "mean_difference": -0.000345, "mean_absolute_difference_as_percent_of_the_mean_size": 6.9, "mean_absolute_difference_in_changes_between_members_as_percent_of_their_mean_size": 13.7}, "HSE06 against r²SCAN": {"on_each_member's_sign": {"agree": 26, "disagree": 0}, "on_each_pair's_order": {"agree": 294, "disagree": 6, "too_close_to_tell": 25}, "mean_difference": -0.0619, "mean_absolute_difference_as_percent_of_the_mean_size": 6.8, "mean_absolute_difference_in_changes_between_members_as_percent_of_their_mean_size": 12.1}}}, {"quantity": "its charge with the Fermi level in mid-gap", "methods_and_checks": ["Each member is one guest atom in a supercell at one k-point, corrected for the cell's size, and usually by a larger cell in r²SCAN, which in narrow gaps has four. With VASP its structures were searched for in PBEsol and relaxed in r²SCAN, with rVV10 where that is named. The hybrids HSE06 and DD-RSH-CAM, in our DFT code, start mainly from those and from each other's, and r²SCAN's levels are set against HSE06's band edges, so the three aren't independent. Spin–orbit coupling is left out. Where an element has several sites, members may be on different ones. A value that isn't settled is left out, and the members' own records have further doubts. On 104 measured levels r²SCAN was 14% of the gap off on average, which passed our mark. It missed on 3d metals on a site and in Ge. On 105 measured levels HSE06 was 13% of the gap off on average, which passed our mark. It missed on 3d metals on a site, on interstitials and in Ge. On 98 measured levels DD-RSH-CAM was 16% of the gap off on average, which passed our mark. It missed on 3d metals on a site, on interstitials, in Ge, on single acceptors, on interstitial hydrogen and on 3d metals. The tests of the method as it's run here weren't blind: the calculation, and our rules for which values count, were refined after results on those cases had been seen, though nothing was fitted to them. In earlier blind tests against measurement, all three passed our mark on hydrogen and missed it on single donors, and r²SCAN passed it on 3d metals and missed it on single acceptors. In the tallies, a charge of 0 or two equal charges count as too close to tell."], "members": [{"member": "H", "r²SCAN": 1.0, "HSE06": 1.0, "DD-RSH-CAM": -1.0}, {"member": "Li", "r²SCAN": 1.0, "HSE06": 1.0, "DD-RSH-CAM": 1.0}, {"member": "B", "note": "It was also given starting structures that our other runs suggested, which other members may have lacked.", "r²SCAN": 1.0, "HSE06": 1.0}, {"member": "C", "r²SCAN": 0.0, "HSE06": 0.0, "DD-RSH-CAM": 0.0}, {"member": "N", "r²SCAN": 0.0, "HSE06": 0.0, "DD-RSH-CAM": 0.0}, {"member": "O", "r²SCAN": 0.0, "HSE06": 0.0, "DD-RSH-CAM": 0.0}, {"member": "F", "r²SCAN": -1.0, "HSE06": -1.0, "DD-RSH-CAM": -1.0}, {"member": "Na", "r²SCAN": 1.0, "HSE06": 1.0, "DD-RSH-CAM": 1.0}, {"member": "Mg", "note": "It was also given starting structures that our other runs suggested, which other members may have lacked. At a charge of 0 it has taken one Ga's site in r²SCAN, so the atom without a site is the host's.", "r²SCAN": 2.0, "HSE06": 2.0, "DD-RSH-CAM": 2.0}, {"member": "Si", "note": "It was also given starting structures that our other runs suggested, which other members may have lacked. At a charge of +2 it has taken one Ga's site in r²SCAN, so the atom without a site is the host's. At a charge of −2 it has taken one As's site in r²SCAN, so the atom without a site is the host's.", "r²SCAN": 2.0, "HSE06": 2.0, "DD-RSH-CAM": 2.0}, {"member": "P", "r²SCAN": 0.0, "HSE06": 1.0, "DD-RSH-CAM": 0.0}, {"member": "Cl", "r²SCAN": 1.0, "HSE06": 1.0, "DD-RSH-CAM": 1.0}, {"member": "Ar", "r²SCAN": 0.0, "HSE06": 0.0, "DD-RSH-CAM": 0.0}, {"member": "K", "r²SCAN": 1.0, "HSE06": 1.0, "DD-RSH-CAM": 1.0}, {"member": "Ti", "r²SCAN": 1.0}, {"member": "Cr", "r²SCAN": 1.0}, {"member": "Mn", "r²SCAN": 2.0, "HSE06": 2.0, "DD-RSH-CAM": 2.0}, {"member": "Fe", "r²SCAN": 1.0}, {"member": "Co", "note": "HSE06 isn't given the part of the larger supercell's change that it has already gained.", "r²SCAN": 1.0}, {"member": "Ni", "r²SCAN": 0.0, "HSE06": 0.0}, {"member": "Cu", "note": "At a charge of −1 it has taken one Ga's site in r²SCAN, so the atom without a site is the host's.", "r²SCAN": 1.0, "HSE06": 1.0, "DD-RSH-CAM": 1.0}, {"member": "Zn", "note": "It was also given starting structures that our other runs suggested, which other members may have lacked. At a charge of 0 it has taken one Ga's site in r²SCAN, so the atom without a site is the host's.", "r²SCAN": 0.0, "HSE06": 2.0, "DD-RSH-CAM": 2.0}, {"member": "Mo", "r²SCAN": 1.0, "HSE06": 1.0, "DD-RSH-CAM": 1.0}, {"member": "Ru", "r²SCAN": 0.0, "HSE06": 0.0, "DD-RSH-CAM": 0.0}, {"member": "Pd", "r²SCAN": 0.0, "HSE06": 0.0, "DD-RSH-CAM": 0.0}, {"member": "Ag", "r²SCAN": 1.0, "HSE06": 1.0, "DD-RSH-CAM": 1.0}, {"member": "Ta", "r²SCAN": 2.0, "HSE06": 2.0, "DD-RSH-CAM": 2.0}, {"member": "W", "r²SCAN": 1.0, "HSE06": 1.0, "DD-RSH-CAM": 1.0}, {"member": "Pt", "r²SCAN": 0.0, "HSE06": 0.0, "DD-RSH-CAM": 0.0}, {"member": "Au", "r²SCAN": 1.0, "HSE06": 1.0, "DD-RSH-CAM": 1.0}], "agreement": {"all methods": {"on_each_member's_sign": {"agree": 15, "disagree": 1, "too_close_to_tell": 10}, "on_each_pair's_order": {"agree": 185, "disagree": 19, "too_close_to_tell": 121}}, "HSE06 against r²SCAN": {"on_each_member's_sign": {"agree": 16, "disagree": 0, "too_close_to_tell": 10}, "on_each_pair's_order": {"agree": 193, "disagree": 11, "too_close_to_tell": 121}, "mean_difference": 0.115, "mean_absolute_difference_as_percent_of_the_mean_size": 15.0, "mean_absolute_difference_in_changes_between_members_as_percent_of_their_mean_size": 26.3}, "DD-RSH-CAM against r²SCAN": {"on_each_member's_sign": {"agree": 14, "disagree": 1, "too_close_to_tell": 9}, "on_each_pair's_order": {"agree": 166, "disagree": 18, "too_close_to_tell": 92}, "mean_difference": 0.0, "mean_absolute_difference_as_percent_of_the_mean_size": 21.1, "mean_absolute_difference_in_changes_between_members_as_percent_of_their_mean_size": 37.9}}}, {"quantity": "the distance from the guest to its nearest atom at that charge, in Å", "methods_and_checks": ["It is VASP's, in the first supercell, after a search in PBEsol, and wasn't checked against measurement. Each functional relaxes from the last one's structure, and stops once it's predicted to gain under 8 meV more (16 in r²SCAN, after its first step), so distances may be a few hundredths of an Å off its own minimum, or still the last one's."], "members": [{"member": "H", "r²SCAN": 1.51}, {"member": "Li", "r²SCAN": 2.47}, {"member": "B", "note": "It was also given starting structures that our other runs suggested, which other members may have lacked.", "r²SCAN": 1.96}, {"member": "C", "r²SCAN": 1.84}, {"member": "N", "r²SCAN": 1.85}, {"member": "O", "r²SCAN": 1.7}, {"member": "F", "r²SCAN": 1.82}, {"member": "Na", "r²SCAN": 2.62}, {"member": "Mg", "note": "It was also given starting structures that our other runs suggested, which other members may have lacked. At a charge of 0 it has taken one Ga's site in r²SCAN, so the atom without a site is the host's.", "r²SCAN": 2.54}, {"member": "Si", "note": "It was also given starting structures that our other runs suggested, which other members may have lacked. At a charge of +2 it has taken one Ga's site in r²SCAN, so the atom without a site is the host's. At a charge of −2 it has taken one As's site in r²SCAN, so the atom without a site is the host's.", "r²SCAN": 2.39}, {"member": "P", "r²SCAN": 2.29}, {"member": "Cl", "r²SCAN": 2.18}, {"member": "Ar", "r²SCAN": 2.54}, {"member": "K", "r²SCAN": 2.7}, {"member": "Ti", "r²SCAN": 2.6}, {"member": "Cr", "r²SCAN": 2.53}, {"member": "Mn", "r²SCAN": 2.51}, {"member": "Fe", "r²SCAN": 2.53}, {"member": "Co", "note": "HSE06 isn't given the part of the larger supercell's change that it has already gained.", "r²SCAN": 2.5}, {"member": "Ni", "r²SCAN": 2.37}, {"member": "Cu", "note": "At a charge of −1 it has taken one Ga's site in r²SCAN, so the atom without a site is the host's.", "r²SCAN": 2.47}, {"member": "Zn", "note": "It was also given starting structures that our other runs suggested, which other members may have lacked. At a charge of 0 it has taken one Ga's site in r²SCAN, so the atom without a site is the host's."}, {"member": "Mo", "r²SCAN": 2.53}, {"member": "Ru", "r²SCAN": 2.53}, {"member": "Pd", "r²SCAN": 2.44}, {"member": "Ag", "r²SCAN": 2.59}, {"member": "Ta", "r²SCAN": 2.66}, {"member": "W", "r²SCAN": 2.53}, {"member": "Pt", "r²SCAN": 2.42}, {"member": "Au", "r²SCAN": 2.44}]}]}